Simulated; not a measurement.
{"reaction": "TaF5 + AlH(CH3)2 → TaHF4 + Al(CH3)2F", "what": "Exchange of ligands in the gas: F on Ta changes places with H on the Al of AlH(CH3)2.", "about": "One reaction of two uncharged molecules in the gas. The first is a precursor for atomic layer or chemical vapour deposition, a fragment of one or the product of its earlier exchanges, and the other a co-reactant, etchant, by-product or radical that it may meet. Such reactions run where doses overlap, and are only analogues of those on a surface. The reaction was listed by rule, so the same pair may react faster in another way, and its molecules may never have been made. Each is taken as a monomer, though some, such as BH3 and many of Al's, dimerise. Formulas show which atoms are joined, and no multiple bonds.", "method": {"program": "PySCF 2.15.1, in Gaussian basis sets with density fitting. Elements beyond Kr have scalar-relativistic core potentials, and lighter ones no relativity.", "search": "The learned potential OrbMol-v2 searched each molecule's shapes, conformers and spins. It sought the path from random guesses with the bonds half made, and by drawing the free molecules together, and followed each saddle down on both sides. Isomers of one complex are taken to interconvert freely.", "structures": "The lowest few forms of each molecule and the lowest path's saddles were relaxed in ωB97X-D3(BJ), in def2-TZVP with def2-SVP on C and H. So were that path's intermediates, and the reactants' complex and the deepest one where the potential binds them by over 34 kJ/mol, in one whole spin. That functional also gave the harmonic vibrations (by finite differences), the dipoles, the Mayer bond orders and the Hirshfeld charges, whose free atoms are spherical, spin-restricted Hartree–Fock ones.", "energies": "Single points on those structures in def2-TZVPD, with no counterpoise correction. ωB97M-V is the main method, and each molecule has the spin that is lowest in it. Open shells are unrestricted, and so is a singlet saddle, pair's complex or molecule with a partly filled d shell, where ωB97X-D3(BJ) finds that lower. Those states were tested for stability only in that functional, from which the others start. The d⁰ molecules of Cr, Ru and Os were tested too, unless a doubt says otherwise, but are taken as open shells only where all four functionals prefer that by 8 kJ/mol or more, since exact exchange favours it. Other singlet molecules are restricted and untested. r²SCAN has no exact exchange, and usually puts barriers too low. Spin–orbit coupling is left out, but for the levels of free O, OH and halogen atoms, which are from separate first-order PBE0 runs in our DFT code.", "CCSD(T)": "On restricted Hartree–Fock orbitals with a frozen core, in def2-TZVPP, plus MP2's change on going to def2-QZVPP. It isn't extrapolated to a complete basis. Transition metals' outer s and p shells, and the d shells of Ga to Br and In to I, are correlated in these valence bases with no counterpoise correction, which overbinds their saddles and complexes (by up to 26 kJ/mol, or 39%, in a few tests in MP2).", "thermal_terms": "Ideal gases at 1 bar, of rigid rotors with unscaled harmonic vibrations, each in one conformer. The entropy of modes under about 100 cm⁻¹ is damped by Grimme's formula. All the methods share these terms.", "rates": "Transition-state theory from the free reactants over each saddle, with Eckart's tunnelling. That is in series with their meeting, as hard spheres 5 Å across, and with the products' parting, by detailed balance with such a meeting (or for a single product, with its falling apart at kT/h). They're forward rates, in the limit of high pressure, with any complex in a steady state. An error of 10 kJ/mol changes one eightfold at 300 °C. The shared entropies' error can be tenfold too, and isn't in the spread."}, "known_errors": ["Against measurements on small molecules, ωB97M-V missed three of our five marks. Its reaction enthalpies are off by 7 kJ/mol on average (8%) in 27 cases with no transition metal, which passed, and by 20 (24%) in 14 with one, which missed. Its 16 rates of abstraction are off threefold on average, which passed. Its 12 other rates are off twentyfold, and their changes between like cases by 106%, which missed. The worst are its only two of transition metals: Ti(NMe2)4 with NH3 is ten million times too slow, for no known reason, and Fe(CO)4 with H2, which changes spin, 20,000 times too fast. Its 20 activation energies are off by 7 kJ/mol (42%), which missed. In that order CCSD(T), which lacks that Ti case, is off by 6%, 16%, elevenfold, eightfold and 21%. Four more cases have no calculated rate. Nearly all the rates are of silanes and germanes, and none is of Mo, W, Ru, Rh or Ir, nor of an exchange between centres, a silylation, an addition to an oxo or a transfer of O.", "In 47 random cases with a rate, most of them small, a separate search from other random starts gave one over ten times higher in 1 (2%), by 300,000 times, and over ten times lower in 2.", "DFT refines only the potential's lowest saddle for a stage, unless that fails. "], "molecules": {"TaF5": {"spin": "singlet", "reacting_bonds": ["Ta–F 1.85 Å, order 1.07"], "charges_e": ["Ta +1.04"], "dipole_D": 0.01, "symmetry_number": 6}, "AlH(CH3)2": {"spin": "singlet", "reacting_bonds": ["Al–H 1.59 Å, order 0.94"], "charges_e": ["Al +0.55"], "dipole_D": 0.75, "symmetry_number": 2}, "TaHF4": {"spin": "singlet", "reacting_bonds": ["Ta–H 1.75 Å, order 0.98"], "charges_e": ["Ta +0.94"], "dipole_D": 0.06, "symmetry_number": 2}, "Al(CH3)2F": {"spin": "singlet", "reacting_bonds": ["Al–F 1.67 Å, order 1.06"], "charges_e": ["Al +0.65"], "dipole_D": 1.97, "symmetry_number": 2}}, "reaction_enthalpy_at_298_K_kJ_mol": {"ωB97M-V": -25.9, "PW6B95-D3(BJ)": -26.0, "PBE0-D3(BJ)": -23.3, "r²SCAN-D4": -18.2, "CCSD(T)": -26.4, "range": "8.2 kJ/mol, 34% of their mean size", "signs": "agree"}, "of_which_zero_point_kJ_mol": 4.1, "reaction_entropy_at_298_K_J_mol_K": 13.4, "ωB97M-V_reaction_free_energy_at_1_bar_kJ_mol": {"100 °C": -31.0, "200 °C": -32.5, "300 °C": -33.9, "400 °C": -35.2}, "paths": [{"whole_spin": "singlet", "tries": 64, "path": "The lowest found. A lower one may exist.", "stages": [{"no_barrier": "On the potential the free reactants can fall together into an intermediate with both the old and the new bonds with no barrier. ωB97X-D3(BJ) single points at 22 places on that approach, from +1 to -170 kJ/mol over those molecules in their lowest spins, show none over 4 kJ/mol, though one between two of them wouldn't show, and that functional and basis tend to bind more than ωB97M-V does."}, {"no_barrier": "On the potential the free products can fall together into an intermediate with both the old and the new bonds with no barrier. ωB97X-D3(BJ) single points at 17 places on that approach, from +1 to -144 kJ/mol over those molecules in their lowest spins, show none over 4 kJ/mol, though one between two of them wouldn't show, and that functional and basis tend to bind more than ωB97M-V does."}], "lowest_complexes_found": [{"what": "the products' complex", "enthalpy_over_the_free_reactants_at_298_K_kJ_mol": {"ωB97M-V": -157.8, "PW6B95-D3(BJ)": -153.9, "PBE0-D3(BJ)": -143.1, "r²SCAN-D4": -148.0, "range": "14.7 kJ/mol, 10% of their mean size", "signs": "agree"}, "entropy_at_298_K_J_mol_K": -173.3, "parting": ["Ta–F 2.09 Å, order 0.49", "Al–H 4.08 Å, order 0.00"], "forming": ["Ta–H 1.75 Å, order 1.00", "Al–F 1.85 Å, order 0.51"], "other_bonds_between_the_two": ["F–Al 1.84 Å, order 0.55"], "charge_on_the_first_reactants_atoms_e": -0.08}, {"what": "an intermediate with both the old and the new bonds", "enthalpy_over_the_free_reactants_at_298_K_kJ_mol": {"ωB97M-V": -139.6, "PW6B95-D3(BJ)": -141.6, "PBE0-D3(BJ)": -136.1, "r²SCAN-D4": -140.9, "range": "5.5 kJ/mol, 4% of their mean size", "signs": "agree"}, "entropy_at_298_K_J_mol_K": -171.4, "parting": ["Ta–F 2.07 Å, order 0.49", "Al–H 1.76 Å, order 0.36"], "forming": ["Ta–H 1.92 Å, order 0.58", "Al–F 1.84 Å, order 0.54"], "other_bonds_between_the_two": ["Ta–Al 2.97 Å, order 0.15"], "charge_on_the_first_reactants_atoms_e": -0.06}, {"what": "the reactants' complex", "enthalpy_over_the_free_reactants_at_298_K_kJ_mol": {"ωB97M-V": -106.8, "PW6B95-D3(BJ)": -107.0, "PBE0-D3(BJ)": -101.1, "r²SCAN-D4": -107.7, "range": "6.6 kJ/mol, 6% of their mean size", "signs": "agree"}, "entropy_at_298_K_J_mol_K": -179.7, "parting": ["Ta–F 2.08 Å, order 0.48", "Al–H 1.58 Å, order 0.96"], "forming": ["Ta–H 4.00 Å, order 0.00", "Al–F 1.81 Å, order 0.57"], "other_bonds_between_the_two": ["Ta–C 2.34 Å, order 0.66"], "charge_on_the_first_reactants_atoms_e": -0.08}]}], "rates": {"no_saddle": "The methods enter only by the reaction's free energy, so their agreement says nothing of the rate's error.", "°C": [100, 200, 300, 400], "log10_rate_constant_cm3_per_molecule_and_s": {"hard spheres": [-9.5, -9.4, -9.4, -9.4]}, "ωB97M-V_log10_chance_per_collision": [0.0, 0.0, 0.0, 0.0], "ωB97M-V_limited_at_300_°C_by": "the reactants' meeting, so this is only a ceiling, and the need to line up can make the real rate far lower"}, "doubts": ["Some of these results are doubtful; see the notes after them."], "notes_on_the_results": {"doubts": ["At 100 °C and 1 bar a complex's free energy in ωB97M-V is 62 kJ/mol under both the free reactants' and the products'. So once collisions have cooled it the pair can be held there, and the products may come far more slowly than this rate, which counts only free reactants."]}, "run_times": ["search over shapes, conformers and spins, with the learned potential OrbMol-v2, 4 runs (6 to 10 atoms): 15 to 38 s each on 4 vCPUs (AMD EPYC).", "ωB97X-D3(BJ) relaxations and vibrations, and single points in four functionals, in PySCF, 2 runs (6 atoms): 101 to 149 s each on 8 vCPUs (AMD EPYC).", "ωB97X-D3(BJ) relaxations and vibrations, and single points in four functionals, in PySCF, 2 runs (10 atoms): 106 to 127 s each on 4 vCPUs (AMD EPYC).", "search for a reaction's path, with the learned potential OrbMol-v2 (16 atoms): 327 s on 16 vCPUs (AMD EPYC).", "ωB97X-D3(BJ) single points along a path, in PySCF, 2 runs (16 atoms): 265 to 352 s each on 16 vCPUs (AMD EPYC, Intel Xeon).", "ωB97X-D3(BJ) relaxation of a complex, its vibrations, and single points in four functionals, in PySCF, 3 runs (16 atoms): 844 to 1,130 s each on 16 vCPUs (AMD EPYC).", "CCSD(T) in a triple-zeta basis, and MP2 in that and a quadruple-zeta one, in PySCF, 3 runs (6 to 10 atoms): 172 to 641 s each on 8 vCPUs (AMD EPYC).", "CCSD(T) in a triple-zeta basis, and MP2 in that and a quadruple-zeta one, in PySCF (10 atoms): 158 s on 4 vCPUs (AMD EPYC)."]}